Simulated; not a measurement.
{"property": "segregation of a dopant, solute or vacancy to a planar fault", "host": "ZnTe", "host_structure": "zinc-blende", "fault": "intrinsic stacking fault on (1 1 1)", "guest": "a vacancy of Te, neutral", "series": ["Guests on sites of Te at the intrinsic stacking fault on (1 1 1) in zinc-blende ZnTe"], "definition": "A segregation energy is that of the cell with the guest at a site, less that with it at the reference, 13.7 Å from the fault's middle. A negative one means that the fault binds the guest. The record is for this charge alone, which needn't be the stable one.", "method": "r²SCAN, with plane waves and PAW, in a fixed periodic cell of 192 sites, in which the faults lie 28 Å apart and the guest 15.0 Å from its images. The learned potential PET-MAD, which knows no charge, relaxed 15 starts, with the guest or its neighbours pushed off each site. r²SCAN relaxed every atom, from each ideal site, shaken and without symmetry. The plane waves faded out smoothly about a cutoff of 360 eV, with Gaussian smearing of 0.01 eV, and energies are taken to zero width. The k-mesh was 2×2×1, shifted off Γ. The DFT code's search for lower electronic states ran on each final structure, and included magnetic ones. HSE06 and PBEsol repeated the main sites as single points on r²SCAN's structures, at 300 and 300 eV. The structures were scaled by 0.992 for PBEsol, which brings the pure host to that functional's own volume. There is no spin–orbit coupling, and no vibration or temperature. Neighbours are listed out to 3.23 Å, or to 1.22 times the nearest one's distance if that is more. Each site was also relaxed from two starts with two of its neighbours drawn together, and from two with three.", "known_errors": "No segregation energy has been checked against a measurement. Wider or longer cells moved ten guests' energies by 0.003 eV (3%) on average, and at most by 0.019. A search with about three times the starts, and harder shakes, changed one of 32 cases drawn at random by over 0.01 eV: an interstitial H, by 0.08. None of those guests had a lone pair.", "doubts": ["Some of these results are doubtful; see the notes after them."], "agreement": "Every method is within 0.01 of zero.", "sites": [{"height_ang": -0.45, "r2SCAN": {"without_the_guest": {"stacking": "hexagonal", "neighbours_ang": "3 Zn at 2.651, 1 Zn at 2.656", "bader_charge_e": -0.61}, "neighbours_ang": "1 Zn at 1.789, 1 Zn at 2.068, 2 Zn at 3.219", "gap_on_a_mesh_that_misses_the_band_edges_eV": 2.21}}, {"height_ang": 3.1, "r2SCAN": {"without_the_guest": {"stacking": "hexagonal", "neighbours_ang": "3 Zn at 2.649, 1 Zn at 2.655", "bader_charge_e": -0.61}, "neighbours_ang": "1 Zn at 1.777, 1 Zn at 2.075, 2 Zn at 3.211", "gap_on_a_mesh_that_misses_the_band_edges_eV": 2.2}}, {"height_ang": -3.99, "r2SCAN": {"without_the_guest": {"stacking": "cubic", "neighbours_ang": "4 Zn at 2.648", "bader_charge_e": -0.61}, "neighbours_ang": "1 Zn at 1.829, 1 Zn at 2.057, 2 Zn at 3.217", "gap_on_a_mesh_that_misses_the_band_edges_eV": 2.19}}, {"height_ang": -11.05, "r2SCAN": {"without_the_guest": {"stacking": "cubic", "neighbours_ang": "4 Zn at 2.648", "bader_charge_e": -0.61}, "neighbours_ang": "1 Zn at 1.839, 1 Zn at 2.000, 2 Zn at 3.204", "gap_on_a_mesh_that_misses_the_band_edges_eV": 2.2}}, {"height_ang": 13.69, "role": "the reference", "stands_at_eV": 0.0, "r2SCAN": {"without_the_guest": {"stacking": "cubic", "neighbours_ang": "4 Zn at 2.648", "bader_charge_e": -0.61}, "neighbours_ang": "1 Zn at 1.841, 1 Zn at 1.999, 2 Zn at 3.202", "gap_on_a_mesh_that_misses_the_band_edges_eV": 2.19}}], "relaxation_volume_at_the_reference_from_the_cell's_pressure_r2SCAN_ang3": -13.6, "clean_fault_r2SCAN": {"energy_mJ_per_m2": 22.3, "expansion_along_the_normal_ang": 0.034, "volume_for_each_site_ang3": 28.61}, "perfect_crystal_r2SCAN": {"space_group": "F-43m (216)", "unstrained_cell_to_which_the_indices_refer": {"a_ang": 6.114, "b_ang": 6.114, "c_ang": 6.114, "alpha": 90.0, "beta": 90.0, "gamma": 90.0}, "bulk_modulus_at_fixed_shape_and_sites_GPa": 50, "unstrained_gap_eV": 1.8}, "structures_r2SCAN": {"about": "The atoms are those nearest the guest, in Å from it, with z along the fault's normal.", "cell_ang": [[12.97, -7.488, 0.0], [0.0, 14.977, 0.0], [0.0, 0.0, 28.275]], "at_a_height_of_-0.45_ang": ["Zn -1.547 0.895 -0.063", "Zn -0.257 0.151 -2.047", "Zn 2.625 1.526 1.071", "Zn -0.008 -3.035 1.071", "Te -2.090 1.208 3.271", "Te -0.049 -2.317 -3.398", "Te 1.984 1.203 -3.398", "Te -4.204 0.011 -0.040", "Te -2.110 3.637 -0.040", "Te 2.215 -3.757 -0.014", "Te 4.363 -0.037 -0.014", "Te -2.211 -3.778 -0.024", "Te 2.168 3.806 -0.024", "Te 0.027 -2.509 3.596", "Te 2.187 1.234 3.596", "Te -2.225 1.286 -3.587", "Zn -0.091 0.054 4.424"], "at_the_reference": ["Zn 1.593 -0.921 0.063", "Zn 0.330 -0.192 -1.962", "Zn -0.002 3.021 1.060", "Zn -2.618 -1.511 1.060", "Te -1.933 1.115 -3.332", "Te 2.059 -1.190 3.230", "Te 4.228 -0.015 -0.027", "Te 2.126 -3.656 -0.027", "Te 2.162 1.198 -3.493", "Te 0.042 -2.473 -3.493", "Te 2.202 3.762 -0.033", "Te -2.158 -3.790 -0.033", "Te -0.019 2.497 3.578", "Te -2.173 -1.234 3.578", "Te -2.214 3.767 -0.017", "Te -4.370 0.033 -0.017"]}, "notes_on_the_results": {"doubts": ["In these narrow cells the rebonded form of such a vacancy differs by up to 0.06 eV in r²SCAN between directions that are alike in the perfect crystal. By an estimate that shifts a site's energy by up to about 0.025 eV, which can be over 100% of it."]}, "run_times": ["r²SCAN relaxation of the perfect crystal, in the DFT code (2 atoms): 9 s on 8 vCPUs (AMD EPYC).", "r²SCAN relaxation of a fault, with single points of it and of the perfect crystal, in the DFT code (16 atoms): 59 s on 16 vCPUs (AMD EPYC).", "a search of a guest's sites and forms on the learned potential PET-MAD (192 atoms): 58 s on 16 vCPUs (Intel Xeon).", "r²SCAN runs of the wide cell without a guest, in the DFT code, 2 runs (192 atoms): 45 to 347 s each on 16 vCPUs (AMD EPYC, Intel Xeon).", "r²SCAN relaxation and single point of a guest at one site, in the DFT code, 25 runs (191 atoms): 929 to 3,027 s each on 16 vCPUs (AMD EPYC, AMD EPYC 9755, Intel Xeon).", "HSE06 single points on r²SCAN's structures, in the DFT code (191 atoms): 81 s on one H100.", "PBEsol search for the perfect crystal's volume, in the DFT code (2 atoms): 5 s on 8 vCPUs (AMD EPYC).", "PBEsol single points on r²SCAN's structures, in the DFT code, 3 runs (191 atoms): 289 to 372 s each on 16 vCPUs (AMD EPYC 9755)."]}